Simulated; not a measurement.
{"title": "Diffusion of Cl through TaB₂, as an interstitial", "series": ["Cl in conducting borides, oxides and phosphides, between the sites", "Light impurities in TaB₂, between the sites"], "method": "Plane-wave PAW DFT in VASP 6.6.1, in a neutral periodic cell of the ideal crystal, of fixed size, with no spin–orbit coupling. The supercells have no spin, though PBEsol tested the guest's main structures for a moment. The learned potentials PET-OMat-S 1.0 and PET-MAD-S 1.6 proposed structures and shaped the optimiser's steps, and give none of the values. r²SCAN relaxed them with quicker settings: a coarse 2×2×2 k-mesh, a smearing of 0.2 eV, a cutoff of 400 eV, and softer PAW datasets, some with fewer semicore shells. Those also gave the guest's force constants, by central differences with the host held still. Its final energies are single points at 500 eV, with the recommended or harder datasets, on a 5×5×5 mesh in the coarse mesh's density (Harris's energy), extrapolated from a smearing of 0.1 eV to none. For those each structure was given any symmetry that it had within 0.1 Å, and stretched to those datasets' lattice, which was relaxed at 800 eV. r²SCAN+rVV10, PBEsol and RPBE gave single points at those structures on the coarse mesh, stretched to each one's own lattice (for r²SCAN+rVV10 only to first order, by the pressure), and take r²SCAN's correction for the mesh and its force constants. Each relaxed its own gases and elements.", "search": "Between them the potentials found 17 forms and tried 105 paths. r²SCAN's runs on those that could matter numbered 9 for single points, 1 for relaxations and 2 for searches for saddles. Each new saddle that converged was followed down to its ends. Twenty random cases were searched again, harder and from another seed but with the same potentials. They gave no path that was over 0.02 eV (1%) lower. The guest may push out a host atom that stays near, but the crystal has no other defect. In a real film, grain boundaries are often much faster than the lattice.", "definitions": "A migration barrier is the highest saddle of the lowest path found on which the guest can travel without end in those directions, over its lowest form. Directions are on the conventional cell's three axes. The diffusivity is a lone interstitial's, from harmonic transition-state theory for each hop found, summed over the crystal's network of them. It counts only the guest's own vibrations, and leaves out the host's, tunnelling, recrossing, expansion, melting and changes of phase. The theory fails where a barrier is under a few kT, and an error of 0.1 eV is 0.75 decades at 400 °C. The activation energy and D₀ are those of the tangent to ln D against 1/kT. The permeability is the interstitials' steady flux times a film's thickness, with 1 bar of each named gas on one side and no guest on the other. It assumes a dilute solution, surfaces in equilibrium with the gases, and that no compound of the guest forms, so under a reactive gas it's only a coefficient, to be scaled down to the guest's real activity. A relaxation volume is the defect's swelling of the crystal at a fixed shape: the rise in the cell's pressure times its volume, over the bulk modulus for an even scaling of the perfect crystal. A free crystal's can differ much where the crystal is anisotropic or its atoms shift under pressure, and a small one even in sign. The strain energy is roughly what the even swelling would release, and hasn't been taken off.", "known_errors": "We found no sound measurement for this sort of guest and host, so these values are unchecked. In tests, a still finer mesh moved barriers by up to 0.04 eV (3%) in eight cases, harder datasets at 600 eV by up to 0.01 eV (1%) in six, and a self-consistent density by as much in five. The fine mesh's own correction can be 0.2 eV (about 10%), so the path that the coarse one chose may not be quite the lowest. The cell's size wasn't tested. Relaxation volumes come from the coarse mesh, and were up to 12% off for five interstitials, and probably about 20% for copper's vacancy, though one doubtful test gave 50%. A hop that seemed to lie well under the highest had only one single point, which can miss its top.", "doubts": ["Some of these results are doubtful; see the notes after them."], "host": {"name": "TaB₂", "structure": "AlB₂ type", "space_group": "P6/mmm (191)", "r²SCAN lattice constants, Å": [3.094, 3.093, 3.309], "r²SCAN bulk modulus, under a uniform stretch with no relaxation, GPa": 317, "supercell": "192 sites, about 12 Å or more from their images", "formation energy, eV per atom": {"r²SCAN": -0.67, "r²SCAN+rVV10": -0.68, "PBEsol": -0.71, "RPBE": -0.63}, "r²SCAN mean Bader charges, e": {"Ta": 1.48, "B": -0.74}}, "traps": "In r²SCAN, the B vacancy binds this guest by 2.44 eV. In r²SCAN, the Ta vacancy binds this guest by 4.35 eV. With vacancies in equilibrium, r²SCAN has at most about 10^-33 of the guests as interstitials at 400 °C. So a measured diffusivity would be that much lower, unless the guest moves faster with vacancies, which wasn't calculated. Such traps lower the effective diffusivity, but not the steady permeation by interstitials.", "values": {"migration barrier within the (0 0 1) plane, eV": {"static": {"r²SCAN": 0.91, "r²SCAN+rVV10": 0.92, "PBEsol": 0.86, "RPBE": 0.84}, "with zero-point energies": {"r²SCAN": 0.89, "r²SCAN+rVV10": 0.89, "PBEsol": 0.84, "RPBE": 0.82}}, "migration barrier in all three dimensions, eV": {"static": {"r²SCAN": 1.03, "r²SCAN+rVV10": 1.07, "PBEsol": 1.16, "RPBE": 1.0}, "with zero-point energies": {"r²SCAN": 1.01, "r²SCAN+rVV10": 1.05, "PBEsol": 1.14, "RPBE": 0.98}}, "agreement": "r²SCAN, r²SCAN+rVV10, PBEsol and RPBE put the lowest static barrier from 0.84 to 0.92 eV, a spread of 9% of r²SCAN's value.", "diffusivity in the fastest direction": {"direction, in r²SCAN at 400 °C": "All lie within 0.2 decades.", "log₁₀ D, with D in m²/s": {"100 °C": {"r²SCAN": -19.1, "r²SCAN+rVV10": -19.2, "PBEsol": -18.5, "RPBE": -18.2}, "400 °C": {"r²SCAN": -13.7, "r²SCAN+rVV10": -13.7, "PBEsol": -13.3, "RPBE": -13.2}, "800 °C": {"r²SCAN": -11.0, "r²SCAN+rVV10": -11.2, "PBEsol": -10.9, "RPBE": -10.8}}, "activation energy at 400 °C, eV": {"r²SCAN": 0.91, "r²SCAN+rVV10": 0.91, "PBEsol": 0.86, "RPBE": 0.84}, "log₁₀ D₀ at 400 °C, with D₀ in m²/s": {"r²SCAN": -6.9, "r²SCAN+rVV10": -6.9, "PBEsol": -6.9, "RPBE": -6.9}}, "diffusivity in the slowest direction": {"direction, in r²SCAN at 400 °C": "All lie within 0.2 decades.", "log₁₀ D, with D in m²/s": {"100 °C": {"r²SCAN": -19.9, "r²SCAN+rVV10": -20.6, "PBEsol": -21.7, "RPBE": -19.6}, "400 °C": {"r²SCAN": -13.8, "r²SCAN+rVV10": -14.1, "PBEsol": -14.7, "RPBE": -13.6}, "800 °C": {"r²SCAN": -11.1, "r²SCAN+rVV10": -11.2, "PBEsol": -11.5, "RPBE": -10.8}}, "activation energy at 400 °C, eV": {"r²SCAN": 1.01, "r²SCAN+rVV10": 1.06, "PBEsol": 1.16, "RPBE": 0.99}, "log₁₀ D₀ at 400 °C, with D₀ in m²/s": {"r²SCAN": -6.2, "r²SCAN+rVV10": -6.2, "PBEsol": -6.1, "RPBE": -6.2}}, "log₁₀ of the permeability in the fastest direction, in atoms m⁻¹ s⁻¹": {"under Cl₂": {"100 °C": {"r²SCAN": -147.1, "r²SCAN+rVV10": -145.0, "PBEsol": -143.3, "RPBE": -144.3}, "400 °C": {"r²SCAN": -74.0, "r²SCAN+rVV10": -72.8, "PBEsol": -71.8, "RPBE": -72.4}, "800 °C": {"r²SCAN": -39.9, "r²SCAN+rVV10": -39.3, "PBEsol": -38.7, "RPBE": -39.0}}, "under HCl and H₂": {"100 °C": {"r²SCAN": -160.4, "r²SCAN+rVV10": -158.2, "PBEsol": -156.0, "RPBE": -156.7}, "400 °C": {"r²SCAN": -81.5, "r²SCAN+rVV10": -80.3, "PBEsol": -79.1, "RPBE": -79.5}, "800 °C": {"r²SCAN": -44.7, "r²SCAN+rVV10": -44.1, "PBEsol": -43.4, "RPBE": -43.6}}}}, "the lowest form, in r²SCAN": {"form": "The guest lies 1.14 Å from the nearest site, which is one of B.", "guest's nearest atoms' distances, Å": {"B": [1.72]}, "guest's Bader charge, e": -1.0, "guest's Bader volume, Å³": 12.1, "quanta of the guest's vibrations, meV": [56, 56, 63], "relaxation volume, Å³": 25.1, "strain energy of the fixed cell, eV": 0.36, "atoms around the guest (x y z from it, Å)": "B 0.00 0.00 1.72; Ta -1.85 -1.07 -0.75; Ta 0.00 2.13 -0.75; Ta 1.85 -1.07 -0.75; B 0.00 0.00 -2.34; B 1.60 0.93 1.47; B 0.00 -1.85 1.47; B -1.60 0.93 1.47; B 1.56 0.90 -2.19; B 0.00 -1.80 -2.19; B -1.56 0.90 -2.19; B -1.52 -2.63 1.15; B -3.04 0.00 1.15; B 1.52 2.64 1.15; B 3.04 0.00 1.15; B 1.52 -2.63 1.15; B -1.52 2.64 1.15"}, "the highest saddle for travel within the (0 0 1) plane, in r²SCAN": {"on a hop in which": "the guest moves 0.98 Å", "form": "The guest lies 1.1 Å from the nearest site, which is one of B.", "guest's nearest atoms' distances, Å": {"B": [1.71, 1.94], "Ta": [2.2, 2.2]}, "guest's Bader charge, e": -1.1, "guest's Bader volume, Å³": 12.2, "quanta of the guest's vibrations across the path, meV": [65, 65], "relaxation volume, Å³": 25.2, "strain energy of the fixed cell, eV": 0.36, "atoms around the guest (x y z from it, Å)": "B 0.73 -0.42 1.49; B -1.30 0.75 1.23; Ta -1.33 -1.43 -1.02; Ta 0.57 1.87 -1.02; B 2.14 0.57 1.18; B 0.58 -2.14 1.18; B 0.47 -0.27 -2.46; Ta 2.14 -1.24 -0.74; B -1.07 0.62 -2.37; B -2.62 -0.26 0.97; B -1.08 2.40 0.97; Ta -2.62 1.52 -0.76; Ta -1.06 -1.16 2.76; Ta 0.48 1.50 2.76; B 2.03 0.63 -2.37; B 0.48 -2.07 -2.37; B -1.02 -2.90 0.94; B 2.00 2.33 0.94; B -2.57 -2.04 0.95; B 0.48 3.25 0.95"}, "the highest saddle for travel in all three dimensions, in r²SCAN": {"on a hop in which": "the guest moves 0.89 Å", "form": "The guest lies 1.0 Å from the nearest site, which is one of B. Site with no atom of its own within 0.7 Å: B (1.0 Å from the guest). An atom of B (1.7 Å from the guest) lies off the sites, or shares one.", "guest's nearest atoms' distances, Å": {"B": [1.68, 1.68]}, "guest's Bader charge, e": -1.29, "guest's Bader volume, Å³": 12.8, "quanta of the guest's vibrations across the path, meV": [60, 77], "relaxation volume, Å³": 27.2, "strain energy of the fixed cell, eV": 0.42, "atoms around the guest (x y z from it, Å)": "B 1.12 -1.23 -0.29; B -1.62 0.35 -0.29; Ta 0.67 1.16 1.83; B 2.32 -0.03 -0.23; B -1.19 1.99 -0.23; Ta 0.63 1.10 -2.10; Ta -1.06 -1.83 1.66; B 2.08 1.78 -0.18; B 0.50 2.70 -0.18; B -2.66 -0.85 -0.17; B 0.60 -2.73 -0.17; Ta -1.03 -1.79 -2.00; Ta -2.58 1.03 1.62; Ta 2.18 -1.72 1.62; B 0.58 -0.80 3.13; B -0.98 0.10 3.13; Ta -2.59 1.07 -2.07; Ta 2.22 -1.71 -2.07"}, "path": {"about": "These hops can be repeated without end, with any steps between forms that differ by under 0.35 Å, which are taken to have no barrier and aren't listed. Energies here are r²SCAN's with the quicker settings, which can be 0.1 eV or more off, over form A, which is the lowest. A form with no energy wasn't fully relaxed in DFT, and its shape may be a learned potential's.", "forms": {"A": {"energy, eV": 0.0, "form": "The guest lies 1.14 Å from the nearest site, which is one of B.", "guest's nearest atoms' distances, Å": {"B": [1.72]}}, "B": {"energy, eV": null, "form": "The guest lies 1.15 Å from the nearest site, which is one of B.", "guest's nearest atoms' distances, Å": {"B": [1.69, 1.69]}}}, "hops": [{"from": "A", "to": "B", "in which": "the guest moves 0.98 Å", "top, eV": 0.88}, {"from": "B", "to": "A", "in which": "the guest moves 0.98 Å", "top, eV": 0.88}]}, "notes_on_the_results": {"doubts": ["In r²SCAN, vacancies of all its elements, in the crystal's own proportions, cost only -1.06 eV each. So the real crystal is probably full of them, and the ideal one may describe it poorly.", "The fixed cell holds 0.36 eV of strain with the lowest interstitial, and in a larger one its energy would probably be lower by half of that or more.", "The fixed cell holds 0.36 eV of strain with the highest saddle, and in a larger one its energy would probably be lower by half of that or more.", "The fixed cell holds 0.42 eV of strain with the highest saddle of a further direction, and in a larger one its energy would probably be lower by half of that or more."]}, "run_times": ["a perfect crystal, relaxed in r²SCAN in VASP, 4 runs (1 to 12 atoms): 60 to 417 s each on 32 vCPUs (AMD EPYC, Intel Xeon).", "a perfect crystal, relaxed in PBEsol in VASP, 3 runs (1 to 12 atoms): 65 to 209 s each on 32 vCPUs (AMD EPYC, Intel Xeon).", "a perfect crystal, relaxed in RPBE in VASP, 3 runs (1 to 12 atoms): 53 to 324 s each on 32 vCPUs (AMD EPYC).", "a perfect crystal, relaxed in r²SCAN+rVV10 in VASP, 3 runs (1 to 12 atoms): 73 to 400 s each on 32 vCPUs (AMD EPYC, Intel Xeon).", "a reference gas, relaxed in r²SCAN in VASP, with its vibrations, 3 runs (2 atoms): 197 to 272 s each on 16 vCPUs (AMD EPYC).", "a reference gas, relaxed in PBEsol in VASP, with its vibrations, 3 runs (2 atoms): 118 to 195 s each on 16 vCPUs (AMD EPYC).", "a reference gas, relaxed in RPBE in VASP, with its vibrations, 3 runs (2 atoms): 90 to 118 s each on 16 vCPUs (AMD EPYC).", "a reference gas, relaxed in r²SCAN+rVV10 in VASP, with its vibrations, 3 runs (2 atoms): 550 to 918 s each on 16 vCPUs (AMD EPYC).", "single points in r²SCAN and r²SCAN+rVV10 in VASP, with Bader charges by critic2, and r²SCAN's levels on the fine mesh, 4 runs (192 to 193 atoms): 3,550 to 12,361 s each on 32 vCPUs (AMD EPYC).", "a PBEsol single point in VASP, on the coarse mesh, 4 runs (192 to 193 atoms): 699 to 913 s each on 16 vCPUs (AMD EPYC).", "a RPBE single point in VASP, on the coarse mesh, 4 runs (192 to 193 atoms): 972 to 1,270 s each on 16 vCPUs (AMD EPYC, Intel Xeon).", "a search for forms and paths with the learned potential PET-OMat-S 1.0, which only proposes structures (193 atoms): 854 s on 8 vCPUs (Intel Xeon).", "a search for forms and paths with the learned potential PET-MAD-S 1.6, which only proposes structures (193 atoms): 5,252 s on 8 vCPUs (Intel Xeon).", "the choice of the next runs, with any further paths from the learned potential PET-OMat-S 1.0, 4 runs: 1 to 3 s each on 4 vCPUs (AMD EPYC, Intel Xeon).", "a r²SCAN single point in VASP, to screen a proposed structure, 9 runs (193 atoms): 686 to 2,087 s each on 16 vCPUs (AMD EPYC, Intel Xeon).", "a r²SCAN relaxation in VASP, with the guest's force constants (193 atoms): 3,040 s on 32 vCPUs (Intel Xeon).", "a r²SCAN search for a saddle in VASP, with the guest's force constants and a descent to its ends, 2 runs (193 atoms): 3,690 to 5,280 s each on 32 vCPUs (AMD EPYC).", "PBEsol single points in VASP, with and without spin, 2 runs (193 atoms): 2,377 to 5,524 s each on 16 vCPUs (AMD EPYC)."]}